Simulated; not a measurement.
{"formula": "Ba2HoO3Cl", "space_group": "P4/nmm", "property": "refractive index and optical absorption", "method": {"name": "r²SCAN by independent particles, moved to HSE06's gap, without excitons, local fields, phonons or spin–orbit coupling", "program": "our DFT code", "known_error": "We have no test with 4f electrons held in the core, and in our tests on 54 other crystals with direct gaps over 1.2 eV, it missed the refractive index measured below the gap by 3% on average."}, "notes": ["The 4f electrons of Ho are held in the core, so every transition from or to them is missing, and the real crystal can absorb light below these onsets.", "The remaining notes are on the crystal's structure and ground state.", "Ho is calculated as trivalent, with its 4f electrons held in the core, so their moment and levels are left out. Its PAW file is pslibrary's, regenerated with an added f projector that was set by agreement with VASP.", "The gap in r²SCAN is usually too narrow, but the 4f levels that are left out, above all Pr's and Tb's, can really lie inside a wide gap, and make the real one narrower still."], "values": {"refractive_index_at_long_wavelengths": 1.87, "electronic_permittivity": 3.51, "refractive_index_at_589_nm": 1.9, "refractive_index_at_589_nm_by_polarisation": {"across c": 1.89, "along c": 1.93}, "birefringence_at_long_wavelengths": 0.033, "birefringence_at_589_nm": 0.035, "abbe_number": 42, "onset_of_direct_absorption_at_1_per_μm_eV": 5.59, "onset_above_band_gap_eV": 0.71, "onset_of_direct_absorption_at_10_per_μm_eV": 6.21, "direct_absorption_at_589_nm_per_μm": 0, "efficiency_of_an_ideal_solar_cell_0.5_μm_thick_by_direct_absorption_percent": 0.0}, "structure": {"origin_choice": 2, "cell": {"a": 4.379, "c": 14.833}, "sites": [["Ba", "2c", 0.25, 0.25, 0.0951], ["Ba", "2c", 0.25, 0.25, 0.3525], ["Ho", "2c", 0.25, 0.25, 0.7823], ["O", "2c", 0.25, 0.25, 0.9258], ["O", "4f", 0.75, 0.25, 0.2407], ["Cl", "2c", 0.25, 0.25, 0.5761]], "relaxed_in": "r²SCAN", "starting_structure": "a guess, made by putting other elements into another crystal's structure, and relaxing or resizing it with learned potentials"}, "ground_state": {"method": "r²SCAN", "program": "our DFT code", "energy_above_hull_meV_per_atom": 0, "magnetic_order_without_4f_moments": "none"}, "notes_on_the_results": {"notes": ["Every transition is moved up by 1.04 eV, which makes the least direct gap 4.89 eV, as in HSE06. That is also its band gap.", "The transition across r²SCAN's least direct gap, at Γ, is forbidden or nearly so: its Kane energy 2|p|²/m is under 0.01 eV. The first transition at that point whose mean Kane energy is 1 eV or more lies 1.27 eV higher.", "Direct absorption that is under 1 per μm, but can still matter in a thick piece, begins at the least direct gap of 4.89 eV.", "Some polarisation reaches 1 per μm at 5.57 eV, and at 6.10 eV all of them do, a spread of 0.53 eV. By axis, it is first reached at 5.57 eV across c and 6.10 eV along c.", "Up to 12 eV, the mean ε₂, smoothed by 0.1 eV, has peaks of 5.7 at 8.3 eV and 5.7 at 9.5 eV.", "The onsets share the error of HSE06's gap. In our tests on crystals other than halides to which it gave 4 to 6 eV, HSE06 missed 14 measured band gaps by 0.4 eV on average, nearly always too narrow, and 28 edges of absorption by as much, either way."]}, "run_times": {"this_property": ["Our DFT code, HSE06 single point with band energies (14 atoms, 18 k-points, bands at 5 k-points): 95 s on 16 vCPUs (Intel Xeon).", "Our DFT code, r²SCAN single point with independent-particle optics (14 atoms, 64 k-points, 16-point k-mesh for the optics, 141 bands, k·p interpolation between the k-points): 69 s on 4 vCPUs (Intel Xeon).", "Our DFT code, r²SCAN single point with independent-particle optics (14 atoms, 64 k-points, 1 k-point for the optics, 59 empty bands): 26 s on 4 vCPUs (Intel Xeon).", "Together these used 32 vCPU-minutes."]}}